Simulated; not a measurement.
{"formula": "AgOs2F12", "space_group": "P-1", "property": "orbital make-up of the electronic states", "method": {"name": "r²SCAN+rVV10, with Löwdin's projections of the states", "program": "our DFT code", "known_error": "In our tests on 61 crystals, our DFT code and VASP agreed within 0.05 eV on a centre and 1 point on a share nine times in ten, but another choice of orbitals often changes a share by 10 to 60% of itself, and typically moves a centre by 0.1 eV, or by 0.3 for an early metal's d and 0.7 for a metal's p."}, "notes": ["Our DFT code projects the states on free atoms' orbitals, made orthogonal by Löwdin's method, and our own script averages over energy, so counts and shares are approximate.", "A shell's centre is the mean energy of the middle 80% of its filled states, over all its element's atoms, and its marks are the means around their 10% and 90% points. Its count includes its share of the bonds, so a formally empty shell has one too.", "What a shell has below the lowest energy that is counted, as in the 2s bands of N, O and F, is left out, so its count can be short.", "Energies are from the Fermi level, and states are counted down to −12 eV. A shell may have gaps between its marks, so its centre is a mean and needn't be a level. Weight in a distant band can pull a mark far out, and the centre too.", "Densities of states are of both spins, and are converged to about 5%, except beside narrow peaks and in dips. Those at the Fermi level are averaged over about 0.1 eV, so beside a steep edge they take in its tail.", "The rest of the states lies in shells that aren't named, such as most elements' outer s, or in no orbital, as between the atoms. Most metals' empty p shells aren't projected on, so their neighbours' counts and shares take in part of that weight.", "These states are calculated without spin–orbit coupling, which would split Os 5d.", "The remaining notes are on the crystal's structure and ground state.", "Without a U, r²SCAN+rVV10 can turn an insulating oxide or halide with moments into a metal.", "The magnetic orders were compared without spin–orbit coupling, which is strong on Os, and can change which is lowest.", "r²SCAN+rVV10 can give a metal moments that are too large, or that the real one lacks, and can choose the wrong order."], "caution": "The crystal's structure or ground state is in some doubt; see the notes after the results.", "values": {"filled_shells": {"Ag 4d": {"electrons_per_atom": 9.6, "centre_eV": -1.84, "lower_mark_eV": -4.3, "upper_mark_eV": -0.9}, "Os 5d": {"electrons_per_atom": 4.9, "centre_eV": -4.93, "lower_mark_eV": -7.4, "upper_mark_eV": -0.3}, "F 2p": {"electrons_per_atom": 5.5, "centre_eV": -4.43, "lower_mark_eV": -6.9, "upper_mark_eV": -2.5}}, "states_at_the_fermi_level_per_eV_per_atom": 0.29, "mean_states_per_eV_per_atom_in_ranges_from_the_fermi_level": {"−1.5 to 0 eV": 0.4, "−0.3 to 0 eV": 0.56, "0 to 0.3 eV": 0.22, "0 to 1.5 eV": 0.044}, "shares_at_the_fermi_level_percent": {"F 2p": 40, "Os 5d": 36, "Ag 4d": 22, "the rest": 2}, "states_at_the_fermi_level_per_eV_per_atom_of_its_element": {"Ag 4d": 0.99, "Os 5d": 0.79, "F 2p": 0.15}}, "structure": {"cell": {"a": 4.98, "b": 5.443, "c": 8.67, "alpha": 75.9, "beta": 89.96, "gamma": 65.58}, "sites": [["Ag", "1a", 0, 0, 0], ["Os", "2i", 0.2499, 0.5209, 0.7335], ["F", "2i", 0.1542, 0.2598, 0.2816], ["F", "2i", 0.1961, 0.2878, 0.6267], ["F", "2i", 0.2283, 0.2862, 0.9333], ["F", "2i", 0.2909, 0.7506, 0.5497], ["F", "2i", 0.3173, 0.7422, 0.8556], ["F", "2i", 0.3358, 0.7028, 0.2359]], "relaxed_in": "r²SCAN+rVV10", "starting_structure": "a guess, made by putting other elements into another crystal's structure, and relaxing or resizing it with learned potentials"}, "ground_state": {"method": "r²SCAN+rVV10", "program": "our DFT code", "energy_above_hull_meV_per_atom": 0, "magnetic_order": "ferrimagnetic", "kind_of_order_is_decided_in_this_method": false}, "notes_on_the_results": {"notes": ["Within 1.5 eV of the Fermi level the density of states, per eV and atom and averaged over about 0.1 eV, is highest (0.99) at −0.30 eV. It stays above half of that from −0.47 to −0.12 eV. Unaveraged, it is under 0.002, as in a gap or a very light band, from about +0.17 to +1.52 eV.", "The remaining notes are on the crystal's structure and ground state.", "The magnetic order is undecided, since the lowest states are too close to rank with confidence.", "The gap depends on the order: in r²SCAN+rVV10 and on the same k-points, another state, with opposed spins and no net moment, has a gap of 0.20 eV.", "The ground state's Fermi level lies about 0.2 eV below a gap of about 1.4 eV, with 1 hole between them for every 15 atoms."]}, "run_times": {"this_property": ["Our DFT code, r²SCAN+rVV10 single point with density of states (15 atoms, 320 k-points, 1,680-point k-mesh for the density of states, spin-polarised): 2.5 min on 16 vCPUs (AMD EPYC)."]}}